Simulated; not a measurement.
{"formula": "K2La2IrO7", "space_group": "R-3c", "property": "altermagnetism and spin splitting", "method": {"name": "r²SCAN", "program": "dft", "known_error": "Its classing of a given order agreed with a second analysis for all 137 antiferromagnets in our tests, so it is as sure as the calculated order and structure."}, "notes": ["The values leave out spin–orbit coupling.", "The remaining notes are on the crystal's structure and ground state.", "With spin–orbit coupling a gap in r²SCAN is usually too narrow, so it needn't be nearer the real one than the gap without.", "The magnetic orders were compared without spin–orbit coupling, which is strong on Ir, and can change which is lowest.", "r²SCAN can choose the wrong magnetic order, or give one to a crystal that really has none."], "caution": "The crystal's structure or ground state is in some doubt; see the notes after the results.", "values": {"is_altermagnet": false, "largest_spin_moment_within_a_sphere_μB": 1.16, "best_other_order_less_best_altermagnet_meV_per_magnetic_atom": -15}, "structure": {"cell": {"a": 5.718, "c": 38.526}, "sites": [["K", "12c", 0, 0, 0.087], ["La", "12c", 0, 0, 0.1915], ["Ir", "6b", 0, 0, 0], ["O", "6a", 0, 0, 0.25], ["O", "36f", 0.0159, 0.4417, 0.1941]], "relaxed_in": "r²SCAN", "starting_structure": "a guess, made by putting other elements into another crystal's structure, and relaxing or resizing it with learned potentials"}, "ground_state": {"method": "r²SCAN", "program": "dft", "energy_above_hull_meV_per_atom": 0, "magnetic_order": "antiferromagnetic"}, "notes_on_the_results": {"notes": ["In the calculated order, spins are opposed in 2/3 of the Ir–Ir pairs at 5.72 Å and in 1/3 at 7.22 Å. The real crystal's pattern can be another.", "It isn't an altermagnet, since a translation takes one spin's atoms to the other's, which makes the two spins' bands the same at every k-point. Of the orders that were searched, the best altermagnet lies 15 meV per Ir higher. That compares the best order of each sort on the structure and k-points of the search's rougher runs, and so leaves out what each gains by relaxing.", "The remaining notes are on the crystal's structure and ground state.", "The ground state's band edges weren't searched for again with spin–orbit coupling, so its gap with that may be too wide.", "Without a U, the gap in r²SCAN of a compound with moments on an open d shell can be several times too narrow."]}}